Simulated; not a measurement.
{"series": "Thermal ALD on W(110) with N2O", "what_changes": "the metal's precursor", "about": "These values are gathered from the members' own records, and the series may have further members that aren't given here. A pair of members is compared in the methods that have both. The methods disagree on it if two put it in opposite orders, each by more than any stated margin, and it's otherwise too close to tell if one is within that margin. Signs are counted likewise. A percentage is null where the mean size is within the margin. Agreement between methods doesn't show that they're right.", "quantities": [{"quantity": "the lowest temperature at which the film grows, limited or not, in K", "methods_and_checks": ["Our own mean-field simulations of thermal ALD on one face of the film, every 25 °C from 50 to 650 °C, with rate constants from plane-wave DFT: rev-vdW-DF2's structures and vibrations, and each functional's single points. Doses are 10 Pa of the precursor for 2 s and 100 Pa of each co-reactant for 10 s. optB88-vdW is close kin to rev-vdW-DF2, and RPBE has no dispersion, which can give a molecule a false barrier to landing. The model has only the film's own surface and buries free carbon only where a quantity says so, so it can miss the decomposition that ends a real window. It assumes that by-products never return, so that an uphill cycle can run, that a dose of Si or B limits itself, and that just one layer of a compound film can react in a cycle, and mixes freely. It also assumes that H and a co-reactant's own species don't crowd the precursor's, though in DFT's layers they do. Many windows rest on that, so a note gives rev-vdW-DF2's value with shared crowding where it differs. Each cycle has its own list of steps, whose choice can change a carbon-bearing precursor's growth hundreds of times, and decide whether there is any. A full layer can jam, since a step's products need their whole size in it, which can give a false lack of growth. Growth can be very sensitive to those sizes: making one residue 7% smaller cut one cycle's a hundredfold, and giving fragments that differ only in H their own sizes, in place of one, moved some onsets by over 200 K, in several functionals alike. Growth counts as the film's where it's near its composition, the precursor doesn't go on depositing with its residues, and no one foreign solid stays favoured, with over one atom a nm² of its foreign elements on the face, through all the doses (in unlimited growth, the precursor's) of the last cycle, or of most of the last ones where they swing. One usually is after some dose, so a real film may be impure. Growth doesn't count as self-limited where a longer dose of the precursor, or of a co-reactant with Al or Zn, was found to raise the deposit steeply, to several layers. All four functionals put every checked deposition from a halide, a carbonyl or RuO4 too far uphill, by about half of its enthalpy's mean size, so a lack of growth, or etching, may be false even where they agree. This model missed our pass mark against published processes (70% of each outcome right, and temperatures within 50 K, better than guessing their median and 75% in order). So did an earlier version, whose cases guided its changes. It ran at its own doses, on flat faces, and is fitted to no case, but wasn't built blind to any. Growth counted, self-limited or not, at any temperature that the paper tried, unless one foreign solid stayed favoured. The figures are rev-vdW-DF2's. Its new cases are too few for a pass. Of 6 processes that grew the metal, it grew it in 3, but all of those are just old cases with one more dose. In 6 that grew an oxide or a nitride, it grew no metal, but nothing else either. For 7 precursors, its temperatures of decomposition were a mean 219 K from the published ones (42% of the absolute temperature; +162 K with its sign), or 120 K (23%; +40 K) if their carbon can become graphite, against 85 K for guessing their median. Many of the published ones are only upper bounds, and one is disputed. On the old cases, which are no test of the changes, it grew the metal in 19 of the 24 that did (RPBE in 4, and rev-vdW-DF2 in 2 if every adsorbate crowds every other), and wrongly in 3 of the 11 that didn't. It was off by 78 K (16%; +58 K) in 18 lowest reported temperatures of growth, against 47 K for guessing, and by 267 K (50%; +255 K) in 8 of decomposition, or 126 K (24%; +37 K) with graphite, against 86 K. Temperatures outside 50 to 650 °C count as those ends, and without graphite 9 of the 15 precursors didn't decompose below 650 °C. Most of the processes that grew the metal burn the ligands of Ru, Rh or Ir, and none confirms the model's growth from a chloride, or of a silicide or an aluminide. The model also missed our pass mark on published processes for Co, Cu, Ni, Pt, W and four nitrides, with no silicide or aluminide among them. They were listed beforehand, but the model was then changed after runs on closely related cycles, and a few weren't calculated. In rev-vdW-DF2 it grew the metal in 13 of 15 that did (7 if every adsorbate crowds every other, and 4 in RPBE), though two of those were only a Cu precursor's own decomposition. The count stayed at 13 until more of nitrogen's steps were added, which made it 14, but that came after these results had been seen, so the gain is no test. It grew the metal in just 2 of 12 more that had been set aside as poorer tests. It grew a conducting nitride in 2 of 10 that did, and only from 450 °C. Of 28 that gave an oxide, another nitride or nothing, it wrongly grew the conductor in 11 (4 with that crowding), and nothing in 14. With O₂ or O₃ as the only co-reactant, all 12 processes of Co, Cu, Ni and W really gave oxides, but it gave the metal in 7. It was off by a mean 122 K (23% of the absolute temperature; +89 K with its sign) in 11 lowest reported temperatures of growth, most of all on the nitrides, against 79 K for guessing their median. In 11 temperatures of decomposition, many only bounds and none on Cu or Ni, it was off by 264 K (51%; +264 K), or 135 K (26%; +84 K) with graphite, against 66 K. Those figures count as 650 °C the 2 that didn't grow below that, and the 7 that didn't decompose (1 with graphite)."], "members": [{"member": "W((CH3)3CN)2(N(CH3)2)2", "note": "None up to 923 K in RPBE. With shared crowding, none. The cycles already deposit from 698 K in optB88-vdW (solid W2N), and only the favouring of that solid keeps this from counting. How much of it would form wasn't calculated. At 450 °C rev-vdW-DF2 favours solid WC after W((CH3)3CN)2(N(CH3)2)2, by 0.27 eV an atom; and W17O47 after N2O, by 1.61 eV an atom. The model keeps such atoms on top, for another dose to remove, so a real film may be less pure, or that solid. The precursor's carbon has no sink in the model's main runs, so any that stays shuts the face, and limits the growth by assumption. A lack of deposition by the precursor alone, or a window's upper end, is therefore no sign that it's stable. In the other limit, if its carbon can also become graphite with no barrier, which may be too easy, the precursor alone first goes on depositing at 450 °C in rev-vdW-DF2. Only bare C atoms and chains become graphite, so any other fragments can jam the face, and delay that by over 100 K. Near or below the simulated amounts of O*, DFT's layers rebuild the face or react, so their saturation is unsure, and a real face may go on reacting.", "rev-vdW-DF2": 723.0, "r²SCAN+rVV10": 798.0, "optB88-vdW": 723.0}, {"member": "W(C6H6)2", "note": "With shared crowding, none. The cycles already deposit from 648 K in rev-vdW-DF2 (solid W17O47), 698 K in r²SCAN+rVV10 (solid W17O47) and 623 K in optB88-vdW (solid W17O47), and only the favouring of that solid keeps this from counting. How much of it would form wasn't calculated. At 400 °C rev-vdW-DF2 favours solid WC after W(C6H6)2, by 0.41 eV an atom; and W17O47 after N2O, by 1.65 eV an atom. The model keeps such atoms on top, for another dose to remove, so a real film may be less pure, or that solid. The precursor's carbon has no sink in the model's main runs, so any that stays shuts the face, and limits the growth by assumption. A lack of deposition by the precursor alone, or a window's upper end, is therefore no sign that it's stable. In the other limit, if its carbon can also become graphite with no barrier, which may be too easy, the precursor alone first goes on depositing at 200 °C in rev-vdW-DF2. Only bare C atoms and chains become graphite, so any other fragments can jam the face, and delay that by over 100 K. Near or below the simulated amounts of O*, DFT's layers rebuild the face or react, so their saturation is unsure, and a real face may go on reacting.", "rev-vdW-DF2": 673.0, "r²SCAN+rVV10": 773.0, "optB88-vdW": 648.0, "RPBE": 923.0}, {"member": "W(CH3)6", "note": "None up to 923 K in RPBE. With shared crowding, none. The cycles already deposit from 373 K in rev-vdW-DF2 (solid W17O47), 323 K in r²SCAN+rVV10 (solid W17O47) and 323 K in optB88-vdW (solid W17O47), and only the favouring of that solid keeps this from counting. How much of it would form wasn't calculated. At 300 °C rev-vdW-DF2 favours solid C after W(CH3)6, by 0.58 eV an atom; and W17O47 after N2O, by 1.74 eV an atom. The model keeps such atoms on top, for another dose to remove, so a real film may be less pure, or that solid. The precursor's carbon has no sink in the model's main runs, so any that stays shuts the face, and limits the growth by assumption. A lack of deposition by the precursor alone, or a window's upper end, is therefore no sign that it's stable. In the other limit, if its carbon can also become graphite with no barrier, which may be too easy, the precursor alone first goes on depositing at 100 °C in rev-vdW-DF2. Only bare C atoms and chains become graphite, so any other fragments can jam the face, and delay that by over 100 K. At 75 °C in rev-vdW-DF2; 100 to 125 °C in r²SCAN+rVV10 the cycles don't settle, but swing, and their mean is given. Such swings need the model's uniform layer, and may not be real. Near or below the simulated amounts of O*, DFT's layers rebuild the face or react, so their saturation is unsure, and a real face may go on reacting.", "rev-vdW-DF2": 473.0, "r²SCAN+rVV10": 548.0, "optB88-vdW": 548.0}, {"member": "W(CO)6", "note": "None up to 923 K in RPBE. With shared crowding, none. The cycles already deposit from 398 K in rev-vdW-DF2 (solid W17O47), 423 K in r²SCAN+rVV10 (solid W17O47) and 348 K in optB88-vdW (solid W17O47), and only the favouring of that solid keeps this from counting. How much of it would form wasn't calculated. At 300 °C rev-vdW-DF2 favours solid WC after W(CO)6, by 0.21 eV an atom; and W17O47 after N2O, by 1.74 eV an atom. The model keeps such atoms on top, for another dose to remove, so a real film may be less pure, or that solid. The precursor's carbon has no sink in the model's main runs, so any that stays shuts the face, and limits the growth by assumption. A lack of deposition by the precursor alone, or a window's upper end, is therefore no sign that it's stable. In the other limit, if its carbon can also become graphite with no barrier, which may be too easy, the precursor alone still stops up to 650 °C in rev-vdW-DF2. Other residues, or fragments that don't reach bare C, can still shut the face, so that is no sign of stability either. Growth counts as self-limited at 650 °C in rev-vdW-DF2; 650 °C in optB88-vdW, but may not be saturated, since at up to 100 K less the deposit rises steeply with a longer dose. Near or below the simulated amounts of O*, DFT's layers rebuild the face or react, so their saturation is unsure, and a real face may go on reacting.", "rev-vdW-DF2": 523.0, "r²SCAN+rVV10": 623.0, "optB88-vdW": 648.0}, {"member": "WH2Cp2", "note": "With shared crowding, none. The cycles already deposit from 548 K in rev-vdW-DF2 (solid W17O47), 598 K in r²SCAN+rVV10 (solid W17O47), 548 K in optB88-vdW (solid W17O47) and 473 K in RPBE (solid W17O47), and only the favouring of that solid keeps this from counting. How much of it would form wasn't calculated. At 350 °C rev-vdW-DF2 favours solid C after WH2Cp2, by 1.22 eV an atom; and W17O47 after N2O, by 1.70 eV an atom. The model keeps such atoms on top, for another dose to remove, so a real film may be less pure, or that solid. As the precursor lands, a ligand already lets go of much of its hold on the metal, so its binding includes that, and its first barriers aren't those of the whole molecule. Whether a search finds such a form is partly chance, and can make similar precursors' binding differ by over 2 eV. The precursor's carbon has no sink in the model's main runs, so any that stays shuts the face, and limits the growth by assumption. A lack of deposition by the precursor alone, or a window's upper end, is therefore no sign that it's stable. In the other limit, if its carbon can also become graphite with no barrier, which may be too easy, the precursor alone first goes on depositing at 150 °C in rev-vdW-DF2. Only bare C atoms and chains become graphite, so any other fragments can jam the face, and delay that by over 100 K. Near or below the simulated amounts of O*, DFT's layers rebuild the face or react, so their saturation is unsure, and a real face may go on reacting.", "rev-vdW-DF2": 573.0, "r²SCAN+rVV10": 673.0, "optB88-vdW": 598.0, "RPBE": 598.0}], "agreement": {"margin": 25.0, "all methods but RPBE": {"on_each_member's_sign": {"agree": 5, "disagree": 0}, "on_each_pair's_order": {"agree": 7, "disagree": 1, "too_close_to_tell": 2}}, "all methods": {"on_each_member's_sign": {"agree": 5, "disagree": 0}, "on_each_pair's_order": {"agree": 7, "disagree": 1, "too_close_to_tell": 2}}, "r²SCAN+rVV10 against rev-vdW-DF2": {"on_each_member's_sign": {"agree": 5, "disagree": 0}, "on_each_pair's_order": {"agree": 9, "disagree": 0, "too_close_to_tell": 1}, "mean_difference": 90.0, "mean_absolute_difference_as_percent_of_the_mean_size": 15.2, "mean_absolute_difference_in_changes_between_members_as_percent_of_their_mean_size": 11.5}, "optB88-vdW against rev-vdW-DF2": {"on_each_member's_sign": {"agree": 5, "disagree": 0}, "on_each_pair's_order": {"agree": 8, "disagree": 1, "too_close_to_tell": 1}, "mean_difference": 40.0, "mean_absolute_difference_as_percent_of_the_mean_size": 8.4, "mean_absolute_difference_in_changes_between_members_as_percent_of_their_mean_size": 57.7}, "RPBE against rev-vdW-DF2": {"on_each_member's_sign": {"agree": 2, "disagree": 0}, "on_each_pair's_order": {"agree": 1, "disagree": 0}, "mean_difference": 138.0, "mean_absolute_difference_as_percent_of_the_mean_size": 22.1, "mean_absolute_difference_in_changes_between_members_as_percent_of_their_mean_size": 225.0}}}, {"quantity": "the lowest temperature at which one dose of the precursor by itself leaves a C atom a nm² in broken ligands, in K", "methods_and_checks": ["Our own mean-field simulations of thermal ALD on one face of the film, every 25 °C from 50 to 650 °C, with rate constants from plane-wave DFT: rev-vdW-DF2's structures and vibrations, and each functional's single points. Doses are 10 Pa of the precursor for 2 s and 100 Pa of each co-reactant for 10 s. optB88-vdW is close kin to rev-vdW-DF2, and RPBE has no dispersion, which can give a molecule a false barrier to landing. The model has only the film's own surface and buries free carbon only where a quantity says so, so it can miss the decomposition that ends a real window. It assumes that by-products never return, so that an uphill cycle can run, that a dose of Si or B limits itself, and that just one layer of a compound film can react in a cycle, and mixes freely. It also assumes that H and a co-reactant's own species don't crowd the precursor's, though in DFT's layers they do. Many windows rest on that, so a note gives rev-vdW-DF2's value with shared crowding where it differs. Each cycle has its own list of steps, whose choice can change a carbon-bearing precursor's growth hundreds of times, and decide whether there is any. A full layer can jam, since a step's products need their whole size in it, which can give a false lack of growth. Growth can be very sensitive to those sizes: making one residue 7% smaller cut one cycle's a hundredfold, and giving fragments that differ only in H their own sizes, in place of one, moved some onsets by over 200 K, in several functionals alike. Growth counts as the film's where it's near its composition, the precursor doesn't go on depositing with its residues, and no one foreign solid stays favoured, with over one atom a nm² of its foreign elements on the face, through all the doses (in unlimited growth, the precursor's) of the last cycle, or of most of the last ones where they swing. One usually is after some dose, so a real film may be impure. Growth doesn't count as self-limited where a longer dose of the precursor, or of a co-reactant with Al or Zn, was found to raise the deposit steeply, to several layers. All four functionals put every checked deposition from a halide, a carbonyl or RuO4 too far uphill, by about half of its enthalpy's mean size, so a lack of growth, or etching, may be false even where they agree. This model missed our pass mark against published processes (70% of each outcome right, and temperatures within 50 K, better than guessing their median and 75% in order). So did an earlier version, whose cases guided its changes. It ran at its own doses, on flat faces, and is fitted to no case, but wasn't built blind to any. Growth counted, self-limited or not, at any temperature that the paper tried, unless one foreign solid stayed favoured. The figures are rev-vdW-DF2's. Its new cases are too few for a pass. Of 6 processes that grew the metal, it grew it in 3, but all of those are just old cases with one more dose. In 6 that grew an oxide or a nitride, it grew no metal, but nothing else either. For 7 precursors, its temperatures of decomposition were a mean 219 K from the published ones (42% of the absolute temperature; +162 K with its sign), or 120 K (23%; +40 K) if their carbon can become graphite, against 85 K for guessing their median. Many of the published ones are only upper bounds, and one is disputed. On the old cases, which are no test of the changes, it grew the metal in 19 of the 24 that did (RPBE in 4, and rev-vdW-DF2 in 2 if every adsorbate crowds every other), and wrongly in 3 of the 11 that didn't. It was off by 78 K (16%; +58 K) in 18 lowest reported temperatures of growth, against 47 K for guessing, and by 267 K (50%; +255 K) in 8 of decomposition, or 126 K (24%; +37 K) with graphite, against 86 K. Temperatures outside 50 to 650 °C count as those ends, and without graphite 9 of the 15 precursors didn't decompose below 650 °C. Most of the processes that grew the metal burn the ligands of Ru, Rh or Ir, and none confirms the model's growth from a chloride, or of a silicide or an aluminide. The model also missed our pass mark on published processes for Co, Cu, Ni, Pt, W and four nitrides, with no silicide or aluminide among them. They were listed beforehand, but the model was then changed after runs on closely related cycles, and a few weren't calculated. In rev-vdW-DF2 it grew the metal in 13 of 15 that did (7 if every adsorbate crowds every other, and 4 in RPBE), though two of those were only a Cu precursor's own decomposition. The count stayed at 13 until more of nitrogen's steps were added, which made it 14, but that came after these results had been seen, so the gain is no test. It grew the metal in just 2 of 12 more that had been set aside as poorer tests. It grew a conducting nitride in 2 of 10 that did, and only from 450 °C. Of 28 that gave an oxide, another nitride or nothing, it wrongly grew the conductor in 11 (4 with that crowding), and nothing in 14. With O₂ or O₃ as the only co-reactant, all 12 processes of Co, Cu, Ni and W really gave oxides, but it gave the metal in 7. It was off by a mean 122 K (23% of the absolute temperature; +89 K with its sign) in 11 lowest reported temperatures of growth, most of all on the nitrides, against 79 K for guessing their median. In 11 temperatures of decomposition, many only bounds and none on Cu or Ni, it was off by 264 K (51%; +264 K), or 135 K (26%; +84 K) with graphite, against 66 K. Those figures count as 650 °C the 2 that didn't grow below that, and the 7 that didn't decompose (1 with graphite)."], "members": [{"member": "W((CH3)3CN)2(N(CH3)2)2", "note": "Perhaps lower in rev-vdW-DF2, r²SCAN+rVV10, optB88-vdW and RPBE. The precursor's carbon has no sink in the model's main runs, so any that stays shuts the face, and limits the growth by assumption. A lack of deposition by the precursor alone, or a window's upper end, is therefore no sign that it's stable. In the other limit, if its carbon can also become graphite with no barrier, which may be too easy, the precursor alone first goes on depositing at 450 °C in rev-vdW-DF2. Only bare C atoms and chains become graphite, so any other fragments can jam the face, and delay that by over 100 K.", "rev-vdW-DF2": 323.0, "r²SCAN+rVV10": 323.0, "optB88-vdW": 323.0, "RPBE": 323.0}, {"member": "W(C6H6)2", "note": "None up to 923 K in RPBE. Perhaps lower in rev-vdW-DF2, r²SCAN+rVV10 and optB88-vdW. The precursor's carbon has no sink in the model's main runs, so any that stays shuts the face, and limits the growth by assumption. A lack of deposition by the precursor alone, or a window's upper end, is therefore no sign that it's stable. In the other limit, if its carbon can also become graphite with no barrier, which may be too easy, the precursor alone first goes on depositing at 200 °C in rev-vdW-DF2. Only bare C atoms and chains become graphite, so any other fragments can jam the face, and delay that by over 100 K.", "rev-vdW-DF2": 323.0, "r²SCAN+rVV10": 323.0, "optB88-vdW": 323.0}, {"member": "W(CH3)6", "note": "None up to 923 K in RPBE. Perhaps lower in rev-vdW-DF2, r²SCAN+rVV10 and optB88-vdW. The precursor's carbon has no sink in the model's main runs, so any that stays shuts the face, and limits the growth by assumption. A lack of deposition by the precursor alone, or a window's upper end, is therefore no sign that it's stable. In the other limit, if its carbon can also become graphite with no barrier, which may be too easy, the precursor alone first goes on depositing at 100 °C in rev-vdW-DF2. Only bare C atoms and chains become graphite, so any other fragments can jam the face, and delay that by over 100 K.", "rev-vdW-DF2": 323.0, "r²SCAN+rVV10": 323.0, "optB88-vdW": 323.0}, {"member": "W(CO)6", "note": "None up to 923 K in RPBE. Perhaps lower in r²SCAN+rVV10 and optB88-vdW. The precursor's carbon has no sink in the model's main runs, so any that stays shuts the face, and limits the growth by assumption. A lack of deposition by the precursor alone, or a window's upper end, is therefore no sign that it's stable. In the other limit, if its carbon can also become graphite with no barrier, which may be too easy, the precursor alone still stops up to 650 °C in rev-vdW-DF2. Other residues, or fragments that don't reach bare C, can still shut the face, so that is no sign of stability either. Near or below the simulated amounts of O*, DFT's layers rebuild the face or react, so their saturation is unsure, and a real face may go on reacting.", "rev-vdW-DF2": 548.0, "r²SCAN+rVV10": 323.0, "optB88-vdW": 323.0}, {"member": "WH2Cp2", "note": "Perhaps lower in rev-vdW-DF2, r²SCAN+rVV10, optB88-vdW and RPBE. As the precursor lands, a ligand already lets go of much of its hold on the metal, so its binding includes that, and its first barriers aren't those of the whole molecule. Whether a search finds such a form is partly chance, and can make similar precursors' binding differ by over 2 eV. The precursor's carbon has no sink in the model's main runs, so any that stays shuts the face, and limits the growth by assumption. A lack of deposition by the precursor alone, or a window's upper end, is therefore no sign that it's stable. In the other limit, if its carbon can also become graphite with no barrier, which may be too easy, the precursor alone first goes on depositing at 150 °C in rev-vdW-DF2. Only bare C atoms and chains become graphite, so any other fragments can jam the face, and delay that by over 100 K.", "rev-vdW-DF2": 323.0, "r²SCAN+rVV10": 323.0, "optB88-vdW": 323.0, "RPBE": 323.0}], "agreement": {"margin": 25.0, "all methods but RPBE": {"on_each_member's_sign": {"agree": 5, "disagree": 0}, "on_each_pair's_order": {"agree": 0, "disagree": 0, "too_close_to_tell": 10}}, "all methods": {"on_each_member's_sign": {"agree": 5, "disagree": 0}, "on_each_pair's_order": {"agree": 0, "disagree": 0, "too_close_to_tell": 10}}, "r²SCAN+rVV10 against rev-vdW-DF2": {"on_each_member's_sign": {"agree": 5, "disagree": 0}, "on_each_pair's_order": {"agree": 0, "disagree": 0, "too_close_to_tell": 10}, "mean_difference": -45.0, "mean_absolute_difference_as_percent_of_the_mean_size": 12.2, "mean_absolute_difference_in_changes_between_members_as_percent_of_their_mean_size": 100.0}, "optB88-vdW against rev-vdW-DF2": {"on_each_member's_sign": {"agree": 5, "disagree": 0}, "on_each_pair's_order": {"agree": 0, "disagree": 0, "too_close_to_tell": 10}, "mean_difference": -45.0, "mean_absolute_difference_as_percent_of_the_mean_size": 12.2, "mean_absolute_difference_in_changes_between_members_as_percent_of_their_mean_size": 100.0}, "RPBE against rev-vdW-DF2": {"on_each_member's_sign": {"agree": 2, "disagree": 0}, "on_each_pair's_order": {"agree": 0, "disagree": 0, "too_close_to_tell": 1}, "mean_difference": 0.0, "mean_absolute_difference_as_percent_of_the_mean_size": 0.0, "mean_absolute_difference_in_changes_between_members_as_percent_of_their_mean_size": null}}}, {"quantity": "the lowest temperature at which the precursor by itself goes on depositing if its carbon can also become graphite with no barrier, in K", "methods_and_checks": ["Our own mean-field simulations of thermal ALD on one face of the film, every 25 °C from 50 to 650 °C, with rate constants from plane-wave DFT: rev-vdW-DF2's structures and vibrations, and each functional's single points. Doses are 10 Pa of the precursor for 2 s and 100 Pa of each co-reactant for 10 s. optB88-vdW is close kin to rev-vdW-DF2, and RPBE has no dispersion, which can give a molecule a false barrier to landing. The model has only the film's own surface and buries free carbon only where a quantity says so, so it can miss the decomposition that ends a real window. It assumes that by-products never return, so that an uphill cycle can run, that a dose of Si or B limits itself, and that just one layer of a compound film can react in a cycle, and mixes freely. It also assumes that H and a co-reactant's own species don't crowd the precursor's, though in DFT's layers they do. Many windows rest on that, so a note gives rev-vdW-DF2's value with shared crowding where it differs. Each cycle has its own list of steps, whose choice can change a carbon-bearing precursor's growth hundreds of times, and decide whether there is any. A full layer can jam, since a step's products need their whole size in it, which can give a false lack of growth. Growth can be very sensitive to those sizes: making one residue 7% smaller cut one cycle's a hundredfold, and giving fragments that differ only in H their own sizes, in place of one, moved some onsets by over 200 K, in several functionals alike. Growth counts as the film's where it's near its composition, the precursor doesn't go on depositing with its residues, and no one foreign solid stays favoured, with over one atom a nm² of its foreign elements on the face, through all the doses (in unlimited growth, the precursor's) of the last cycle, or of most of the last ones where they swing. One usually is after some dose, so a real film may be impure. Growth doesn't count as self-limited where a longer dose of the precursor, or of a co-reactant with Al or Zn, was found to raise the deposit steeply, to several layers. All four functionals put every checked deposition from a halide, a carbonyl or RuO4 too far uphill, by about half of its enthalpy's mean size, so a lack of growth, or etching, may be false even where they agree. This model missed our pass mark against published processes (70% of each outcome right, and temperatures within 50 K, better than guessing their median and 75% in order). So did an earlier version, whose cases guided its changes. It ran at its own doses, on flat faces, and is fitted to no case, but wasn't built blind to any. Growth counted, self-limited or not, at any temperature that the paper tried, unless one foreign solid stayed favoured. The figures are rev-vdW-DF2's. Its new cases are too few for a pass. Of 6 processes that grew the metal, it grew it in 3, but all of those are just old cases with one more dose. In 6 that grew an oxide or a nitride, it grew no metal, but nothing else either. For 7 precursors, its temperatures of decomposition were a mean 219 K from the published ones (42% of the absolute temperature; +162 K with its sign), or 120 K (23%; +40 K) if their carbon can become graphite, against 85 K for guessing their median. Many of the published ones are only upper bounds, and one is disputed. On the old cases, which are no test of the changes, it grew the metal in 19 of the 24 that did (RPBE in 4, and rev-vdW-DF2 in 2 if every adsorbate crowds every other), and wrongly in 3 of the 11 that didn't. It was off by 78 K (16%; +58 K) in 18 lowest reported temperatures of growth, against 47 K for guessing, and by 267 K (50%; +255 K) in 8 of decomposition, or 126 K (24%; +37 K) with graphite, against 86 K. Temperatures outside 50 to 650 °C count as those ends, and without graphite 9 of the 15 precursors didn't decompose below 650 °C. Most of the processes that grew the metal burn the ligands of Ru, Rh or Ir, and none confirms the model's growth from a chloride, or of a silicide or an aluminide. The model also missed our pass mark on published processes for Co, Cu, Ni, Pt, W and four nitrides, with no silicide or aluminide among them. They were listed beforehand, but the model was then changed after runs on closely related cycles, and a few weren't calculated. In rev-vdW-DF2 it grew the metal in 13 of 15 that did (7 if every adsorbate crowds every other, and 4 in RPBE), though two of those were only a Cu precursor's own decomposition. The count stayed at 13 until more of nitrogen's steps were added, which made it 14, but that came after these results had been seen, so the gain is no test. It grew the metal in just 2 of 12 more that had been set aside as poorer tests. It grew a conducting nitride in 2 of 10 that did, and only from 450 °C. Of 28 that gave an oxide, another nitride or nothing, it wrongly grew the conductor in 11 (4 with that crowding), and nothing in 14. With O₂ or O₃ as the only co-reactant, all 12 processes of Co, Cu, Ni and W really gave oxides, but it gave the metal in 7. It was off by a mean 122 K (23% of the absolute temperature; +89 K with its sign) in 11 lowest reported temperatures of growth, most of all on the nitrides, against 79 K for guessing their median. In 11 temperatures of decomposition, many only bounds and none on Cu or Ni, it was off by 264 K (51%; +264 K), or 135 K (26%; +84 K) with graphite, against 66 K. Those figures count as 650 °C the 2 that didn't grow below that, and the 7 that didn't decompose (1 with graphite)."], "members": [{"member": "W((CH3)3CN)2(N(CH3)2)2", "note": "No temperature can be given in RPBE. The precursor's carbon has no sink in the model's main runs, so any that stays shuts the face, and limits the growth by assumption. A lack of deposition by the precursor alone, or a window's upper end, is therefore no sign that it's stable. In the other limit, if its carbon can also become graphite with no barrier, which may be too easy, the precursor alone first goes on depositing at 450 °C in rev-vdW-DF2. Only bare C atoms and chains become graphite, so any other fragments can jam the face, and delay that by over 100 K.", "rev-vdW-DF2": 723.0, "r²SCAN+rVV10": 798.0, "optB88-vdW": 723.0}, {"member": "W(C6H6)2", "note": "No temperature can be given in RPBE. The precursor's carbon has no sink in the model's main runs, so any that stays shuts the face, and limits the growth by assumption. A lack of deposition by the precursor alone, or a window's upper end, is therefore no sign that it's stable. In the other limit, if its carbon can also become graphite with no barrier, which may be too easy, the precursor alone first goes on depositing at 200 °C in rev-vdW-DF2. Only bare C atoms and chains become graphite, so any other fragments can jam the face, and delay that by over 100 K.", "rev-vdW-DF2": 473.0, "r²SCAN+rVV10": 498.0, "optB88-vdW": 423.0}, {"member": "W(CH3)6", "note": "No temperature can be given in RPBE. With shared crowding, 423 K. The precursor's carbon has no sink in the model's main runs, so any that stays shuts the face, and limits the growth by assumption. A lack of deposition by the precursor alone, or a window's upper end, is therefore no sign that it's stable. In the other limit, if its carbon can also become graphite with no barrier, which may be too easy, the precursor alone first goes on depositing at 100 °C in rev-vdW-DF2. Only bare C atoms and chains become graphite, so any other fragments can jam the face, and delay that by over 100 K.", "rev-vdW-DF2": 373.0, "r²SCAN+rVV10": 398.0, "optB88-vdW": 373.0}, {"member": "W(CO)6", "note": "No temperature can be given in rev-vdW-DF2, r²SCAN+rVV10, optB88-vdW and RPBE. The precursor's carbon has no sink in the model's main runs, so any that stays shuts the face, and limits the growth by assumption. A lack of deposition by the precursor alone, or a window's upper end, is therefore no sign that it's stable. In the other limit, if its carbon can also become graphite with no barrier, which may be too easy, the precursor alone still stops up to 650 °C in rev-vdW-DF2. Other residues, or fragments that don't reach bare C, can still shut the face, so that is no sign of stability either. Near or below the simulated amounts of O*, DFT's layers rebuild the face or react, so their saturation is unsure, and a real face may go on reacting."}, {"member": "WH2Cp2", "note": "With shared crowding, 448 K. As the precursor lands, a ligand already lets go of much of its hold on the metal, so its binding includes that, and its first barriers aren't those of the whole molecule. Whether a search finds such a form is partly chance, and can make similar precursors' binding differ by over 2 eV. The precursor's carbon has no sink in the model's main runs, so any that stays shuts the face, and limits the growth by assumption. A lack of deposition by the precursor alone, or a window's upper end, is therefore no sign that it's stable. In the other limit, if its carbon can also become graphite with no barrier, which may be too easy, the precursor alone first goes on depositing at 150 °C in rev-vdW-DF2. Only bare C atoms and chains become graphite, so any other fragments can jam the face, and delay that by over 100 K.", "rev-vdW-DF2": 423.0, "r²SCAN+rVV10": 448.0, "optB88-vdW": 423.0, "RPBE": 373.0}], "agreement": {"margin": 25.0, "all methods but RPBE": {"on_each_member's_sign": {"agree": 4, "disagree": 0}, "on_each_pair's_order": {"agree": 5, "disagree": 0, "too_close_to_tell": 1}}, "all methods": {"on_each_member's_sign": {"agree": 4, "disagree": 0}, "on_each_pair's_order": {"agree": 5, "disagree": 0, "too_close_to_tell": 1}}, "r²SCAN+rVV10 against rev-vdW-DF2": {"on_each_member's_sign": {"agree": 4, "disagree": 0}, "on_each_pair's_order": {"agree": 6, "disagree": 0}, "mean_difference": 37.5, "mean_absolute_difference_as_percent_of_the_mean_size": 7.5, "mean_absolute_difference_in_changes_between_members_as_percent_of_their_mean_size": 13.6}, "optB88-vdW against rev-vdW-DF2": {"on_each_member's_sign": {"agree": 4, "disagree": 0}, "on_each_pair's_order": {"agree": 5, "disagree": 0, "too_close_to_tell": 1}, "mean_difference": -12.5, "mean_absolute_difference_as_percent_of_the_mean_size": 2.5, "mean_absolute_difference_in_changes_between_members_as_percent_of_their_mean_size": 13.6}}}, {"quantity": "the width of the film's window of self-limited growth up to 400 °C, in K (25 for each temperature in it)", "methods_and_checks": ["Our own mean-field simulations of thermal ALD on one face of the film, every 25 °C from 50 to 650 °C, with rate constants from plane-wave DFT: rev-vdW-DF2's structures and vibrations, and each functional's single points. Doses are 10 Pa of the precursor for 2 s and 100 Pa of each co-reactant for 10 s. optB88-vdW is close kin to rev-vdW-DF2, and RPBE has no dispersion, which can give a molecule a false barrier to landing. The model has only the film's own surface and buries free carbon only where a quantity says so, so it can miss the decomposition that ends a real window. It assumes that by-products never return, so that an uphill cycle can run, that a dose of Si or B limits itself, and that just one layer of a compound film can react in a cycle, and mixes freely. It also assumes that H and a co-reactant's own species don't crowd the precursor's, though in DFT's layers they do. Many windows rest on that, so a note gives rev-vdW-DF2's value with shared crowding where it differs. Each cycle has its own list of steps, whose choice can change a carbon-bearing precursor's growth hundreds of times, and decide whether there is any. A full layer can jam, since a step's products need their whole size in it, which can give a false lack of growth. Growth can be very sensitive to those sizes: making one residue 7% smaller cut one cycle's a hundredfold, and giving fragments that differ only in H their own sizes, in place of one, moved some onsets by over 200 K, in several functionals alike. Growth counts as the film's where it's near its composition, the precursor doesn't go on depositing with its residues, and no one foreign solid stays favoured, with over one atom a nm² of its foreign elements on the face, through all the doses (in unlimited growth, the precursor's) of the last cycle, or of most of the last ones where they swing. One usually is after some dose, so a real film may be impure. Growth doesn't count as self-limited where a longer dose of the precursor, or of a co-reactant with Al or Zn, was found to raise the deposit steeply, to several layers. All four functionals put every checked deposition from a halide, a carbonyl or RuO4 too far uphill, by about half of its enthalpy's mean size, so a lack of growth, or etching, may be false even where they agree. This model missed our pass mark against published processes (70% of each outcome right, and temperatures within 50 K, better than guessing their median and 75% in order). So did an earlier version, whose cases guided its changes. It ran at its own doses, on flat faces, and is fitted to no case, but wasn't built blind to any. Growth counted, self-limited or not, at any temperature that the paper tried, unless one foreign solid stayed favoured. The figures are rev-vdW-DF2's. Its new cases are too few for a pass. Of 6 processes that grew the metal, it grew it in 3, but all of those are just old cases with one more dose. In 6 that grew an oxide or a nitride, it grew no metal, but nothing else either. For 7 precursors, its temperatures of decomposition were a mean 219 K from the published ones (42% of the absolute temperature; +162 K with its sign), or 120 K (23%; +40 K) if their carbon can become graphite, against 85 K for guessing their median. Many of the published ones are only upper bounds, and one is disputed. On the old cases, which are no test of the changes, it grew the metal in 19 of the 24 that did (RPBE in 4, and rev-vdW-DF2 in 2 if every adsorbate crowds every other), and wrongly in 3 of the 11 that didn't. It was off by 78 K (16%; +58 K) in 18 lowest reported temperatures of growth, against 47 K for guessing, and by 267 K (50%; +255 K) in 8 of decomposition, or 126 K (24%; +37 K) with graphite, against 86 K. Temperatures outside 50 to 650 °C count as those ends, and without graphite 9 of the 15 precursors didn't decompose below 650 °C. Most of the processes that grew the metal burn the ligands of Ru, Rh or Ir, and none confirms the model's growth from a chloride, or of a silicide or an aluminide. The model also missed our pass mark on published processes for Co, Cu, Ni, Pt, W and four nitrides, with no silicide or aluminide among them. They were listed beforehand, but the model was then changed after runs on closely related cycles, and a few weren't calculated. In rev-vdW-DF2 it grew the metal in 13 of 15 that did (7 if every adsorbate crowds every other, and 4 in RPBE), though two of those were only a Cu precursor's own decomposition. The count stayed at 13 until more of nitrogen's steps were added, which made it 14, but that came after these results had been seen, so the gain is no test. It grew the metal in just 2 of 12 more that had been set aside as poorer tests. It grew a conducting nitride in 2 of 10 that did, and only from 450 °C. Of 28 that gave an oxide, another nitride or nothing, it wrongly grew the conductor in 11 (4 with that crowding), and nothing in 14. With O₂ or O₃ as the only co-reactant, all 12 processes of Co, Cu, Ni and W really gave oxides, but it gave the metal in 7. It was off by a mean 122 K (23% of the absolute temperature; +89 K with its sign) in 11 lowest reported temperatures of growth, most of all on the nitrides, against 79 K for guessing their median. In 11 temperatures of decomposition, many only bounds and none on Cu or Ni, it was off by 264 K (51%; +264 K), or 135 K (26%; +84 K) with graphite, against 66 K. Those figures count as 650 °C the 2 that didn't grow below that, and the 7 that didn't decompose (1 with graphite)."], "members": [{"member": "W((CH3)3CN)2(N(CH3)2)2", "note": "The precursor's carbon has no sink in the model's main runs, so any that stays shuts the face, and limits the growth by assumption. A lack of deposition by the precursor alone, or a window's upper end, is therefore no sign that it's stable. In the other limit, if its carbon can also become graphite with no barrier, which may be too easy, the precursor alone first goes on depositing at 450 °C in rev-vdW-DF2. Only bare C atoms and chains become graphite, so any other fragments can jam the face, and delay that by over 100 K. Near or below the simulated amounts of O*, DFT's layers rebuild the face or react, so their saturation is unsure, and a real face may go on reacting.", "rev-vdW-DF2": 0.0, "r²SCAN+rVV10": 0.0, "optB88-vdW": 0.0, "RPBE": 0.0}, {"member": "W(C6H6)2", "note": "With shared crowding, 0 K. The precursor's own deposition leaves 0 K of rev-vdW-DF2's window if its carbon can also become graphite with no barrier. At 400 °C rev-vdW-DF2 favours solid WC after W(C6H6)2, by 0.41 eV an atom; and W17O47 after N2O, by 1.65 eV an atom. The model keeps such atoms on top, for another dose to remove, so a real film may be less pure, or that solid. The precursor's carbon has no sink in the model's main runs, so any that stays shuts the face, and limits the growth by assumption. A lack of deposition by the precursor alone, or a window's upper end, is therefore no sign that it's stable. In the other limit, if its carbon can also become graphite with no barrier, which may be too easy, the precursor alone first goes on depositing at 200 °C in rev-vdW-DF2. Only bare C atoms and chains become graphite, so any other fragments can jam the face, and delay that by over 100 K. Near or below the simulated amounts of O*, DFT's layers rebuild the face or react, so their saturation is unsure, and a real face may go on reacting.", "rev-vdW-DF2": 25.0, "r²SCAN+rVV10": 0.0, "optB88-vdW": 50.0, "RPBE": 0.0}, {"member": "W(CH3)6", "note": "With shared crowding, 0 K. The precursor's own deposition leaves 0 K of rev-vdW-DF2's window if its carbon can also become graphite with no barrier. At 300 °C rev-vdW-DF2 favours solid C after W(CH3)6, by 0.58 eV an atom; and W17O47 after N2O, by 1.74 eV an atom. The model keeps such atoms on top, for another dose to remove, so a real film may be less pure, or that solid. The precursor's carbon has no sink in the model's main runs, so any that stays shuts the face, and limits the growth by assumption. A lack of deposition by the precursor alone, or a window's upper end, is therefore no sign that it's stable. In the other limit, if its carbon can also become graphite with no barrier, which may be too easy, the precursor alone first goes on depositing at 100 °C in rev-vdW-DF2. Only bare C atoms and chains become graphite, so any other fragments can jam the face, and delay that by over 100 K. At 75 °C in rev-vdW-DF2; 100 to 125 °C in r²SCAN+rVV10 the cycles don't settle, but swing, and their mean is given. Such swings need the model's uniform layer, and may not be real. Near or below the simulated amounts of O*, DFT's layers rebuild the face or react, so their saturation is unsure, and a real face may go on reacting.", "rev-vdW-DF2": 225.0, "r²SCAN+rVV10": 150.0, "optB88-vdW": 150.0, "RPBE": 0.0}, {"member": "W(CO)6", "note": "With shared crowding, 0 K. At 300 °C rev-vdW-DF2 favours solid WC after W(CO)6, by 0.21 eV an atom; and W17O47 after N2O, by 1.74 eV an atom. The model keeps such atoms on top, for another dose to remove, so a real film may be less pure, or that solid. The precursor's carbon has no sink in the model's main runs, so any that stays shuts the face, and limits the growth by assumption. A lack of deposition by the precursor alone, or a window's upper end, is therefore no sign that it's stable. In the other limit, if its carbon can also become graphite with no barrier, which may be too easy, the precursor alone still stops up to 650 °C in rev-vdW-DF2. Other residues, or fragments that don't reach bare C, can still shut the face, so that is no sign of stability either. Growth counts as self-limited at 650 °C in rev-vdW-DF2; 650 °C in optB88-vdW, but may not be saturated, since at up to 100 K less the deposit rises steeply with a longer dose. Near or below the simulated amounts of O*, DFT's layers rebuild the face or react, so their saturation is unsure, and a real face may go on reacting.", "rev-vdW-DF2": 125.0, "r²SCAN+rVV10": 75.0, "optB88-vdW": 50.0, "RPBE": 0.0}, {"member": "WH2Cp2", "note": "With shared crowding, 0 K. The precursor's own deposition leaves 0 K of rev-vdW-DF2's window if its carbon can also become graphite with no barrier. At 350 °C rev-vdW-DF2 favours solid C after WH2Cp2, by 1.22 eV an atom; and W17O47 after N2O, by 1.70 eV an atom. The model keeps such atoms on top, for another dose to remove, so a real film may be less pure, or that solid. As the precursor lands, a ligand already lets go of much of its hold on the metal, so its binding includes that, and its first barriers aren't those of the whole molecule. Whether a search finds such a form is partly chance, and can make similar precursors' binding differ by over 2 eV. The precursor's carbon has no sink in the model's main runs, so any that stays shuts the face, and limits the growth by assumption. A lack of deposition by the precursor alone, or a window's upper end, is therefore no sign that it's stable. In the other limit, if its carbon can also become graphite with no barrier, which may be too easy, the precursor alone first goes on depositing at 150 °C in rev-vdW-DF2. Only bare C atoms and chains become graphite, so any other fragments can jam the face, and delay that by over 100 K. Near or below the simulated amounts of O*, DFT's layers rebuild the face or react, so their saturation is unsure, and a real face may go on reacting.", "rev-vdW-DF2": 125.0, "r²SCAN+rVV10": 25.0, "optB88-vdW": 100.0, "RPBE": 100.0}], "agreement": {"margin": 25.0, "all methods but RPBE": {"on_each_member's_sign": {"agree": 2, "disagree": 0, "too_close_to_tell": 3}, "on_each_pair's_order": {"agree": 5, "disagree": 1, "too_close_to_tell": 4}}, "all methods": {"on_each_member's_sign": {"agree": 0, "disagree": 0, "too_close_to_tell": 5}, "on_each_pair's_order": {"agree": 0, "disagree": 2, "too_close_to_tell": 8}}, "r²SCAN+rVV10 against rev-vdW-DF2": {"on_each_member's_sign": {"agree": 2, "disagree": 0, "too_close_to_tell": 3}, "on_each_pair's_order": {"agree": 6, "disagree": 0, "too_close_to_tell": 4}, "mean_difference": -50.0, "mean_absolute_difference_as_percent_of_the_mean_size": 50.0, "mean_absolute_difference_in_changes_between_members_as_percent_of_their_mean_size": 45.5}, "optB88-vdW against rev-vdW-DF2": {"on_each_member's_sign": {"agree": 3, "disagree": 0, "too_close_to_tell": 2}, "on_each_pair's_order": {"agree": 7, "disagree": 0, "too_close_to_tell": 3}, "mean_difference": -30.0, "mean_absolute_difference_as_percent_of_the_mean_size": 40.0, "mean_absolute_difference_in_changes_between_members_as_percent_of_their_mean_size": 50.0}, "RPBE against rev-vdW-DF2": {"on_each_member's_sign": {"agree": 1, "disagree": 0, "too_close_to_tell": 4}, "on_each_pair's_order": {"agree": 2, "disagree": 1, "too_close_to_tell": 7}, "mean_difference": -80.0, "mean_absolute_difference_as_percent_of_the_mean_size": 80.0, "mean_absolute_difference_in_changes_between_members_as_percent_of_their_mean_size": 100.0}}}]}